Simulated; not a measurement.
{"material": "P4/nmm PrSF(001) on P4/nmm LaOF(001)", "family": "junctions of semiconductors and insulators", "design": {"substrate": "LaOF", "film": "PrSF", "fit": 1}, "method": "One abrupt interface between two stoichiometric slabs in vacuum, at 0 K, with the film strained to the substrate. Indices are on the axes of each space group's standard setting. Each crystal was relaxed beforehand in r²SCAN+rVV10 in VASP. The learned potential PET-MAD ranked its faces and endings, and with D3 chose the arrangement, and but for magnetic metals and some other magnets set the film's thinning and inner displacements and each slab's far face, which DFT holds as they are. r²SCAN+rVV10 in our DFT code (PAW, 480 eV, dipole correction) relaxed up to 6 Å on each side of the interface, and the same atoms of each slab alone, for up to three pairs of endings. The values are those of the pair with the highest work of separation less the cost of its two cuts, which is the potential's less what the bare slabs gain in DFT. Band edges are those of the unstrained bulk crystals in HSE06, plus any spin–orbit shift from r²SCAN in VASP, lined up by the atoms' potentials in each slab's middle, and followed to the interface along any field there.", "check_against_measurements": {"summary": "The valence offsets were compared with published measurements on 103 pairs, whatever face was measured, and the conduction offsets on 40, many of them derived from measured gaps. They were 0.91 and 0.93 eV off (root mean square). Half of the valence offsets were within 0.38 eV, but 19 missed by over 1 eV, and the worst by 3.9 eV. Sorted afterwards, those with a face that is said to be made neutral by a partly filled plane, or with a warning of a field, did no better than predicting no change, and those with a gap of over 6 eV were about 1.2 eV off. The work and the dipole are unchecked. About a fifth of the library was added after this comparison: most of its magnets, ordered alloys and semimetals, every crystal of over 24 atoms, and those with Pr, Nd or a noble gas.", "properties": {"valence offset": {"bar": "missed, with a mean error in a change of 0.92 eV, against a bar of 0.35 and 1.76 for predicting no change", "least_change_taken_as_resolved": "0.95 eV"}, "conduction offset": {"bar": "missed, with a mean error in a change of 0.70 eV, against a bar of 0.35 and 1.42 for predicting no change", "least_change_taken_as_resolved": "0.95 eV"}}}, "warnings": ["The 4f electrons of Pr are held in the core, as for a trivalent atom, by pslibrary's PAW files with an added f projector that was set by agreement with VASP.", "In real PrSF, 4f levels can lie inside this gap, which may then be narrower, and neither code has them.", "Nothing tests how far the two crystals would react in time, or whether this interface could be grown. Other faces, endings or oxygen contents can give very different values."], "caution": "Some of these results are doubtful; see the notes after them.", "substrate": {"formula": "LaOF", "space_group": "P4/nmm", "lattice_lengths_A": [4.059, 4.059, 5.797], "face": "(001)", "cells_in_the_ending": 1, "outer_planes_before_relaxing": "F, La at 1.6 Å, O₂ at 2.9 Å (the cut goes through a plane of F₂, and leaves it partly filled, with F)", "on_the_relaxed_bare_face": "each element's outermost atom lies at a depth of 0.0 Å for F, 1.3 Å for La and 2.5 Å for O", "hse06_gap_eV": 6.39, "r2scan_rvv10_gap_without_spin_orbit_coupling_eV": 5.02, "spin_orbit_coupling_included": true, "bare_ionisation_energy_eV": 7.55, "bare_electron_affinity_eV": 1.16}, "film": {"formula": "PrSF", "space_group": "P4/nmm", "lattice_lengths_A": [3.972, 3.972, 6.928], "face": "(001)", "cells_in_the_ending": 1, "outer_planes_before_relaxing": "S, Pr at 0.8 Å, F₂ at 2.4 Å", "on_the_relaxed_bare_face": "each element's outermost atom lies at a depth of 0.0 Å for S, 0.9 Å for Pr and 2.4 Å for F", "note": "The lattice lengths are the unstrained crystal's, and the bare levels the strained film's.", "hse06_gap_eV": 2.08, "r2scan_rvv10_gap_without_spin_orbit_coupling_eV": 1.63, "spin_orbit_coupling_included": true, "bare_ionisation_energy_eV": 6.87, "bare_electron_affinity_eV": 4.79}, "fit": "1 cell of PrSF(001) on 1 of LaOF(001), with [010] along [100], in 16.5 Å² and 42 atoms; the film is strained by +2.2% and +2.2% in the plane and −2.3% along its normal", "values": {"valence_offset_eV": 1.07, "conduction_offset_eV": -3.25, "work_of_separation_J_per_m2": 1.69, "shortest_distance_across_A": 2.32, "interface_dipole_eV": 0.39, "alignment": "straddling (type I), with the lower conduction edge in PrSF and the higher valence edge in PrSF"}, "standard_errors": {}, "definitions": {"valence_offset_eV": "The film's valence edge less the substrate's.", "conduction_offset_eV": "The film's conduction edge less the substrate's.", "work_of_separation_J_per_m2": "The energy to part the interface into two relaxed slabs, with the film still strained.", "shortest_distance_across_A": "The shortest distance between an atom of the substrate and one of the film.", "interface_dipole_eV": "How far joining raises the film's levels against the substrate's, from where a common vacuum level puts them."}, "search": ["the learned potential PET-MAD, with D3's dispersion, relaxed 32 placings, and has a work of separation of 1.60 J/m² for this one", "LaOF ends, before relaxing and in one cell of its face, in F, La at 1.6 Å, O₂ at 2.9 Å (the cut goes through a plane of F₂, and leaves it partly filled, with F)", "PrSF ends, before relaxing and in one cell of its face, in S, Pr at 0.8 Å, F₂ at 2.4 Å", "the potential has no spin, and was given La in place of Pr"], "other_endings": [], "bonding": "shortest distance across 2.32 Å (Pr–F, the film's atom first); contacts within 1.17 times their covalent radii and 0.7 Å of both atoms' shortest: Pr–F 6.1 per nm² at 2.32 Å, S–La 6.1 per nm² at 3.11 Å", "structure": {"cell_A": [[4.059, 0.0, 0.0], [0.0, 4.059, 0.0], [0.0, 0.0, 56.0]], "symbols": "F La O O La F F La O O La F F La O O La F F La O O La F S Pr F F Pr S S Pr F F Pr S S Pr F F Pr S", "substrate_atoms": 24, "positions_from_the_learned_potential_A": [[0.03, 4.06, 6.63], [4.06, 2.02, 7.98], [4.06, 0.0, 9.38], [2.03, 2.03, 9.14], [2.02, 4.06, 10.52], [0.0, 0.0, 12.18], [2.03, 2.03, 12.18], [0.0, 2.03, 13.82], [0.0, 0.0, 15.08], [2.03, 2.03, 15.08], [2.03, 0.0, 16.33], [0.0, 0.0, 17.98], [2.03, 2.03, 17.98], [0.0, 2.03, 19.62], [0.0, 0.0, 20.87], [2.03, 2.03, 20.87], [2.03, 0.0, 22.13], [0.0, 0.0, 23.77], [2.03, 2.03, 23.77], [4.06, 2.03, 25.43], [0.01, 0.01, 26.74], [2.02, 2.03, 26.62], [2.05, 0.01, 27.93], [2.68, 2.04, 29.29], [2.67, 2.04, 49.37], [0.65, 0.01, 48.49], [2.68, 0.01, 46.88], [0.65, 2.03, 46.88], [2.67, 2.04, 45.29], [0.64, 0.01, 44.46], [2.67, 2.04, 42.39], [0.64, 0.01, 41.59], [2.67, 0.01, 40.04], [0.64, 2.04, 40.04], [2.67, 2.04, 38.5], [0.64, 0.01, 37.69], [2.67, 2.04, 35.62], [0.65, 0.01, 34.81], [2.67, 0.01, 33.2], [0.65, 2.04, 33.2], [2.67, 2.04, 31.62], [0.63, 0.01, 30.69]], "relaxed_positions_A": [[0.03, 4.06, 6.63], [4.06, 2.02, 7.98], [4.06, 0.0, 9.38], [2.03, 2.03, 9.14], [2.02, 4.06, 10.52], [0.0, 0.0, 12.18], [2.03, 2.03, 12.18], [0.0, 2.03, 13.82], [0.0, 0.0, 15.08], [2.03, 2.03, 15.08], [2.03, 0.0, 16.33], [0.0, 0.0, 17.98], [2.03, 2.03, 17.98], [0.0, 2.03, 19.62], [0.0, 0.0, 20.87], [2.03, 2.03, 20.87], [2.03, 0.0, 22.13], [0.0, 0.0, 23.77], [2.03, 2.03, 23.77], [4.06, 2.03, 25.42], [0.01, 0.0, 26.74], [2.02, 2.03, 26.62], [2.04, 0.0, 27.93], [2.69, 2.03, 29.29], [2.69, 2.04, 49.25], [0.66, 0.0, 48.37], [2.69, 0.01, 46.76], [0.66, 2.03, 46.76], [2.68, 2.03, 45.16], [0.66, 0.01, 44.34], [2.69, 2.04, 42.27], [0.66, 0.01, 41.46], [2.69, 0.01, 39.92], [0.66, 2.04, 39.92], [2.69, 2.04, 38.38], [0.66, 0.01, 37.57], [2.69, 2.04, 35.5], [0.66, 0.01, 34.69], [2.69, 0.01, 33.14], [0.66, 2.04, 33.15], [2.69, 2.03, 31.61], [0.65, 0.0, 30.71]], "largest_force_eV_per_A": 0.022}, "notes_on_the_results": {"warnings": ["LaOF's bare levels, and so the dipole, are those of its partly filled plane, and may be far from a real surface's. So may the line-up, where the crystals hardly bond."]}, "run_times": ["structure search with the learned potential PET-MAD and D3 (42 atoms): 90 s on 16 vCPUs (AMD EPYC).", "r²SCAN+rVV10 potentials and edges of a bulk crystal in our DFT code, 2 runs (6 atoms): 4 to 6 s each on 16 vCPUs (AMD EPYC, Intel Xeon).", "HSE06 band edges of a bulk crystal in our DFT code (6 atoms): 8 s on 16 vCPUs (AMD EPYC).", "HSE06 band edges of a bulk crystal in our DFT code (6 atoms): 21 s on 16 vCPUs (Intel Xeon).", "r²SCAN+rVV10 relaxation of a slab in our DFT code, 3 runs (18 to 42 atoms): 29 to 93 s each on 16 vCPUs (AMD EPYC, Intel Xeon).", "r²SCAN+rVV10 single point of a slab in our DFT code, 3 runs (18 to 42 atoms): 18 to 74 s each on 16 vCPUs (Intel Xeon)."]}